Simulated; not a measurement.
{"material": "P-3m1 Ge₂Sb₂Te₅(0001) on I4/mmm Ba₄Sb₂O(001)", "family": "junctions of semiconductors and insulators", "design": {"substrate": "Ba4Sb2O", "film": "Ge2Sb2Te5", "fit": 1}, "method": "One abrupt interface between two stoichiometric slabs in vacuum, at 0 K, with the film strained to the substrate. Indices are on the axes of each space group's standard setting. Each crystal was relaxed beforehand in r²SCAN+rVV10 in VASP. The learned potential PET-MAD ranked its faces and endings, and with D3 chose the arrangement, and but for magnetic metals and some other magnets set the film's thinning and inner displacements and each slab's far face, which DFT holds as they are. r²SCAN+rVV10 in our DFT code (PAW, 480 eV, dipole correction) relaxed up to 6 Å on each side of the interface, and the same atoms of each slab alone, for up to three pairs of endings. The values are those of the pair with the highest work of separation less the cost of its two cuts, which is the potential's less what the bare slabs gain in DFT. Band edges are those of the unstrained bulk crystals in HSE06, plus any spin–orbit shift from r²SCAN in VASP, lined up by the atoms' potentials in each slab's middle, and followed to the interface along any field there.", "check_against_measurements": {"summary": "The valence offsets were compared with published measurements on 103 pairs, whatever face was measured, and the conduction offsets on 40, many of them derived from measured gaps. They were 0.91 and 0.93 eV off (root mean square). Half of the valence offsets were within 0.38 eV, but 19 missed by over 1 eV, and the worst by 3.9 eV. Sorted afterwards, those with a face that is said to be made neutral by a partly filled plane, or with a warning of a field, did no better than predicting no change, and those with a gap of over 6 eV were about 1.2 eV off. The work and the dipole are unchecked. About a fifth of the library was added after this comparison: most of its magnets, ordered alloys and semimetals, every crystal of over 24 atoms, and those with Pr, Nd or a noble gas.", "properties": {"valence offset": {"bar": "missed, with a mean error in a change of 0.92 eV, against a bar of 0.35 and 1.76 for predicting no change", "least_change_taken_as_resolved": "0.95 eV"}, "conduction offset": {"bar": "missed, with a mean error in a change of 0.70 eV, against a bar of 0.35 and 1.42 for predicting no change", "least_change_taken_as_resolved": "0.95 eV"}}}, "known_limit": "Our DFT code often warns that a k-mesh, which is shifted off Γ, lacks the crystal's symmetry. For 107 bulk crystals with that warning, the HSE06 gaps were within 0.1 eV of VASP's. Its effect on the slabs is untested.", "warnings": ["Spin–orbit coupling may close or invert Ge₂Sb₂Te₅'s gap, which these edges don't allow for, so they may be out by a few tenths of an eV.", "Ge₂Sb₂Te₅ is a small ordered cell, which stands for a crystal whose mixed atoms are usually disordered. Its gap and band edges may differ from a random one's by a few tenths of an eV.", "Nothing tests how far the two crystals would react in time, or whether this interface could be grown. Other faces, endings or oxygen contents can give very different values."], "caution": "Some of these results are doubtful; see the notes after them.", "substrate": {"formula": "Ba4Sb2O", "space_group": "I4/mmm", "lattice_lengths_A": [5.251, 5.251, 18.231], "face": "(001)", "cells_in_the_ending": 1, "outer_planes_before_relaxing": "Ba, Sb at 0.6 Å", "on_the_relaxed_bare_face": "each element's outermost atom lies at a depth of 0.0 Å for Ba, 0.5 Å for Sb and 2.6 Å for O", "hse06_gap_eV": 0.96, "r2scan_rvv10_gap_without_spin_orbit_coupling_eV": 0.91, "spin_orbit_coupling_included": true, "bare_ionisation_energy_eV": 3.48, "bare_electron_affinity_eV": 2.53}, "film": {"formula": "Ge2Sb2Te5", "space_group": "P-3m1", "lattice_lengths_A": [4.243, 4.243, 17.33], "face": "(0001)", "cells_in_the_ending": 1, "outer_planes_before_relaxing": "Te, Sb at 1.7 Å", "on_the_relaxed_bare_face": "each element's outermost atom lies at a depth of 0.0 Å for Te, 1.7 Å for Sb and 5.4 Å for Ge", "note": "The lattice lengths are the unstrained crystal's, and the bare levels the strained film's.", "hse06_gap_eV": 0.33, "r2scan_rvv10_gap_without_spin_orbit_coupling_eV": 0.37, "spin_orbit_coupling_included": true, "bare_ionisation_energy_eV": 4.61, "bare_electron_affinity_eV": 4.28}, "fit": "9 cells of Ge₂Sb₂Te₅(0001) on 5 of Ba₄Sb₂O(001), with [1-100] along [1-10], in 137.9 Å² and 267 atoms; the film is strained by +1.1% and −2.8% in the plane and +1.1% along its normal", "values": {"valence_offset_eV": -0.59, "conduction_offset_eV": -1.22, "work_of_separation_J_per_m2": 0.46, "shortest_distance_across_A": 3.48, "interface_dipole_eV": 0.54, "alignment": "a broken gap (type III), with the lower conduction edge in Ge₂Sb₂Te₅ and the higher valence edge in Ba₄Sb₂O"}, "standard_errors": {"valence_offset_eV": 0.2, "conduction_offset_eV": 0.2, "interface_dipole_eV": 0.2}, "definitions": {"valence_offset_eV": "The film's valence edge less the substrate's.", "conduction_offset_eV": "The film's conduction edge less the substrate's.", "work_of_separation_J_per_m2": "The energy to part the interface into two relaxed slabs, with the film still strained.", "shortest_distance_across_A": "The shortest distance between an atom of the substrate and one of the film.", "interface_dipole_eV": "How far joining raises the film's levels against the substrate's, from where a common vacuum level puts them.", "standard_errors": "Rough allowances for tied endings, a field in a slab, charge in r²SCAN's bands or a semimetal's gap on the k-mesh. They aren't statistical, and leave out the method's own error."}, "search": ["the learned potential PET-MAD, with D3's dispersion, relaxed 32 placings, and has a work of separation of 0.53 J/m² for this one", "Ba₄Sb₂O ends, before relaxing and in one cell of its face, in Ba, Sb at 0.6 Å", "Ge₂Sb₂Te₅ ends, before relaxing and in one cell of its face, in Te, Sb at 1.7 Å"], "other_endings": [], "bonding": "shortest distance across 3.48 Å (Te–Ba, the film's atom first); contacts within 1.17 times their covalent radii and 0.7 Å of both atoms' shortest: Te–Ba 9.4 per nm² at 3.48–4.04 Å", "structure": {"cell_A": [[5.251, 5.251, 0.0], [-15.754, 10.503, 0.0], [0.0, 0.0, 76.8]], "symbols": "Ba Sb Ba Ba O Sb Ba Ba Sb Ba Ba O Sb Ba Ba Sb Ba Ba O Sb Ba Ba Sb Ba Ba O Sb Ba Ba Sb Ba Ba O Sb Ba Ba Sb Ba Ba O Sb Ba Ba Sb Ba Ba O Sb Ba Ba Sb Ba Ba O Sb Ba Ba Sb Ba Ba O Sb Ba Ba Sb Ba Ba O Sb Ba Ba Sb Ba Ba O Sb Ba Ba Sb Ba Ba O Sb Ba Ba Sb Ba Ba O Sb Ba Ba Sb Ba Ba O Sb Ba Ba Sb Ba Ba O Sb Ba Te Sb Te Ge Te Ge Te Sb Te Te Sb Te Ge Te Ge Te Sb Te Te Sb Te Ge Te Ge Te Sb Te Te Sb Te Ge Te Ge Te Sb Te Te Sb Te Ge Te Ge Te Sb Te Te Sb Te Ge Te Ge Te Sb Te Te Sb Te Ge Te Ge Te Sb Te Te Sb Te Ge Te Ge Te Sb Te Te Sb Te Ge Te Ge Te Sb Te Te Sb Te Ge Te Ge Te Sb Te Te Sb Te Ge Te Ge Te Sb Te Te Sb Te Ge Te Ge Te Sb Te Te Sb Te Ge Te Ge Te Sb Te Te Sb Te Ge Te Ge Te Sb Te Te Sb Te Ge Te Ge Te Sb Te Te Sb Te Ge Te Ge Te Sb Te Te Sb Te Ge Te Ge Te Sb Te Te Sb Te Ge Te Ge Te Sb Te", "substrate_atoms": 105, "positions_from_the_learned_potential_A": [[-10.5, 10.51, 8.7], [-7.88, 13.13, 9.27], [-7.88, 10.5, 11.68], [-10.5, 13.13, 11.69], [-10.5, 10.5, 11.34], [-7.88, 13.13, 14.32], [-10.5, 10.5, 14.92], [-7.88, 13.13, 17.82], [-10.5, 10.5, 18.42], [-10.5, 13.13, 20.93], [-7.88, 10.5, 20.93], [-7.88, 13.13, 20.93], [-10.5, 10.5, 23.44], [-7.88, 13.13, 24.04], [-10.5, 10.5, 26.94], [-7.88, 13.13, 27.54], [-7.87, 10.49, 30.04], [-10.49, 13.12, 30.03], [-10.5, 10.5, 29.69], [-7.87, 13.14, 32.5], [-10.57, 10.42, 33.41], [-5.25, 5.25, 8.7], [-2.62, 7.88, 9.27], [-2.63, 5.25, 11.68], [-5.25, 7.88, 11.69], [-5.25, 5.25, 11.34], [-2.63, 7.88, 14.32], [-5.25, 5.25, 14.92], [-2.63, 7.88, 17.82], [-5.25, 5.25, 18.42], [-5.25, 7.88, 20.93], [-2.63, 5.25, 20.93], [-2.63, 7.88, 20.93], [-5.25, 5.25, 23.44], [-2.63, 7.88, 24.04], [-5.25, 5.25, 26.94], [-2.63, 7.88, 27.54], [-2.62, 5.25, 30.06], [-5.26, 7.86, 30.07], [-5.25, 5.25, 29.7], [-2.6, 7.89, 32.5], [-5.38, 5.07, 33.46], [-5.25, 10.51, 8.7], [-7.88, 7.88, 9.27], [-2.63, 10.5, 11.68], [-10.5, 7.88, 11.69], [-5.25, 10.5, 11.34], [-7.88, 7.88, 14.32], [-5.25, 10.5, 14.92], [-7.88, 7.88, 17.82], [-5.25, 10.5, 18.42], [-10.5, 7.88, 20.93], [-7.88, 5.25, 20.93], [-7.88, 7.88, 20.93], [-5.25, 10.5, 23.44], [-7.88, 7.88, 24.04], [-5.25, 10.5, 26.94], [-7.88, 7.88, 27.54], [-2.63, 10.5, 30.0], [-10.51, 7.88, 29.99], [-5.25, 10.5, 29.68], [-7.91, 7.86, 32.48], [-5.17, 10.66, 33.45], [-0.0, 0.0, 8.7], [-13.13, 13.13, 9.27], [-13.13, 10.5, 11.68], [0.0, 2.63, 11.69], [-15.75, 10.5, 11.34], [2.63, 2.63, 14.32], [0.0, 0.0, 14.92], [2.63, 2.63, 17.82], [5.25, 5.25, 18.42], [0.0, 2.63, 20.93], [-13.13, 10.5, 20.93], [2.63, 2.63, 20.93], [0.0, 0.0, 23.44], [2.63, 2.63, 24.04], [5.25, 5.25, 26.94], [2.63, 2.63, 27.54], [-13.13, 10.51, 30.02], [-0.01, 2.63, 30.04], [-15.75, 10.5, 29.68], [-13.11, 13.12, 32.49], [-10.54, 15.7, 33.4], [-0.0, 5.25, 8.7], [-2.62, 2.63, 9.27], [2.62, 5.25, 11.68], [0.0, 7.88, 11.69], [0.01, 5.25, 11.34], [-2.63, 2.63, 14.32], [0.0, 5.25, 14.92], [-2.63, 2.63, 17.82], [-0.0, 5.25, 18.42], [0.0, 7.88, 20.93], [2.63, 5.25, 20.93], [-2.63, 2.63, 20.93], [0.0, 5.25, 23.44], [-2.63, 2.63, 24.04], [-0.0, 5.25, 26.94], [-2.63, 2.63, 27.54], [2.63, 5.24, 29.99], [-0.0, 7.87, 30.0], [0.0, 5.25, 29.68], [-2.64, 2.59, 32.48], [0.16, 5.3, 33.43], [-13.11, 8.97, 68.1], [-7.3, 11.86, 66.38], [-10.82, 8.34, 64.35], [-13.19, 8.89, 62.68], [-7.35, 11.81, 60.94], [-10.86, 8.31, 59.21], [-13.2, 8.88, 57.53], [-7.37, 11.79, 55.48], [-10.89, 8.27, 53.76], [-13.16, 8.92, 50.61], [-7.34, 11.82, 48.89], [-10.84, 8.32, 46.84], [-13.19, 8.89, 45.17], [-7.35, 11.81, 43.43], [-10.86, 8.31, 41.69], [-13.26, 8.86, 39.99], [-7.41, 11.72, 37.98], [-10.91, 8.16, 36.19], [-0.27, 1.38, 68.1], [-10.21, 14.78, 66.38], [-13.74, 11.25, 64.35], [-0.35, 1.31, 62.68], [-10.27, 14.72, 60.94], [-13.78, 11.22, 59.21], [-0.36, 1.29, 57.53], [-10.29, 14.71, 55.48], [-13.81, 11.19, 53.76], [-0.32, 1.33, 50.61], [-10.26, 14.74, 48.89], [-13.76, 11.23, 46.84], [-0.35, 1.31, 45.17], [-10.27, 14.72, 43.43], [-13.78, 11.22, 41.69], [-0.38, 1.28, 39.97], [-10.3, 14.72, 38.02], [-13.83, 11.13, 36.24], [-11.94, 13.05, 68.1], [-11.38, 10.7, 66.38], [-9.66, 12.42, 64.35], [-12.02, 12.98, 62.68], [-11.44, 10.64, 60.94], [-9.69, 12.39, 59.21], [-12.03, 12.96, 57.53], [-11.46, 10.62, 55.48], [-9.72, 12.35, 53.76], [-11.99, 13.0, 50.61], [-11.42, 10.66, 48.89], [-9.68, 12.4, 46.84], [-12.02, 12.98, 45.17], [-11.44, 10.64, 43.43], [-9.69, 12.39, 41.69], [-12.05, 12.91, 39.99], [-11.43, 10.61, 38.03], [-9.78, 12.33, 36.25], [-3.19, 4.3, 68.1], [-2.63, 1.94, 66.38], [-0.9, 3.67, 64.35], [-3.27, 4.22, 62.68], [-2.69, 1.89, 60.94], [-0.94, 3.64, 59.21], [-3.28, 4.21, 57.53], [-2.71, 1.87, 55.48], [-0.97, 3.6, 53.76], [-3.24, 4.25, 50.61], [-2.67, 1.91, 48.89], [-0.92, 3.65, 46.84], [-3.27, 4.22, 45.17], [-2.69, 1.89, 43.43], [-0.94, 3.64, 41.69], [-3.32, 4.2, 39.99], [2.47, 7.04, 37.95], [-1.01, 3.51, 36.22], [0.9, 5.47, 68.1], [1.46, 3.11, 66.38], [3.18, 4.84, 64.35], [0.81, 5.39, 62.68], [1.4, 3.05, 60.94], [3.14, 4.8, 59.21], [0.8, 5.38, 57.53], [1.38, 3.04, 55.48], [3.12, 4.77, 53.76], [0.85, 5.42, 50.61], [1.41, 3.07, 48.89], [3.16, 4.82, 46.84], [0.81, 5.39, 45.17], [1.4, 3.05, 43.43], [3.14, 4.8, 41.69], [0.79, 5.36, 39.97], [1.31, 2.98, 37.97], [2.99, 4.75, 36.19], [-6.1, 7.22, 68.1], [-5.55, 4.86, 66.38], [-3.82, 6.59, 64.35], [-6.19, 7.14, 62.68], [-5.6, 4.8, 60.94], [-3.86, 6.55, 59.21], [-6.2, 7.13, 57.53], [-5.62, 4.79, 55.48], [-3.89, 6.52, 53.76], [-6.15, 7.17, 50.61], [-5.59, 4.82, 48.89], [-3.84, 6.57, 46.84], [-6.19, 7.14, 45.17], [-5.6, 4.8, 43.43], [-3.86, 6.55, 41.69], [-6.21, 7.1, 39.98], [-5.61, 4.79, 38.06], [-3.92, 6.48, 36.28], [-2.02, 8.38, 68.1], [-1.46, 6.03, 66.38], [0.26, 7.75, 64.35], [-2.1, 8.31, 62.68], [-1.52, 5.97, 60.94], [0.23, 7.72, 59.21], [-2.12, 8.29, 57.53], [-1.54, 5.95, 55.48], [0.2, 7.69, 53.76], [-2.07, 8.34, 50.61], [-1.5, 5.99, 48.89], [0.24, 7.73, 46.84], [-2.1, 8.31, 45.17], [-1.52, 5.97, 43.43], [0.23, 7.72, 41.69], [-2.15, 8.25, 40.0], [-1.54, 5.9, 38.01], [0.14, 7.64, 36.22], [-9.02, 10.14, 68.1], [-8.46, 7.78, 66.38], [-6.74, 9.5, 64.35], [-9.11, 10.06, 62.68], [-8.52, 7.72, 60.94], [-6.77, 9.47, 59.21], [-9.12, 10.04, 57.53], [-8.54, 7.7, 55.48], [-6.8, 9.44, 53.76], [-9.07, 10.09, 50.61], [-8.51, 7.74, 48.89], [-6.76, 9.48, 46.84], [-9.11, 10.06, 45.17], [-8.52, 7.72, 43.43], [-6.77, 9.47, 41.69], [-9.13, 10.03, 39.97], [-8.62, 7.63, 37.94], [-6.88, 9.4, 36.24], [-4.94, 11.3, 68.1], [-4.38, 8.95, 66.38], [-7.91, 5.42, 64.35], [-5.02, 11.23, 62.68], [-4.44, 8.89, 60.94], [-7.94, 5.39, 59.21], [-5.03, 11.21, 57.53], [-4.46, 8.87, 55.48], [-7.97, 5.35, 53.76], [-4.99, 11.25, 50.61], [-4.42, 8.91, 48.89], [-7.93, 5.4, 46.84], [-5.02, 11.23, 45.17], [-4.44, 8.89, 43.43], [-7.94, 5.39, 41.69], [-5.05, 11.2, 39.96], [-4.5, 8.85, 38.0], [-2.77, 10.56, 36.21]], "relaxed_positions_A": [[-10.5, 10.51, 8.7], [-7.88, 13.13, 9.27], [-7.88, 10.5, 11.68], [-10.5, 13.13, 11.69], [-10.5, 10.5, 11.34], [-7.88, 13.13, 14.32], [-10.5, 10.5, 14.92], [-7.88, 13.13, 17.82], [-10.5, 10.5, 18.42], [-10.5, 13.13, 20.93], [-7.88, 10.5, 20.93], [-7.88, 13.13, 20.93], [-10.5, 10.5, 23.44], [-7.88, 13.13, 24.04], [-10.5, 10.5, 26.94], [-7.88, 13.13, 27.54], [-7.87, 10.5, 30.02], [-10.5, 13.12, 30.01], [-10.5, 10.5, 29.79], [-7.88, 13.14, 32.58], [-10.55, 10.46, 33.28], [-5.25, 5.25, 8.7], [-2.62, 7.88, 9.27], [-2.63, 5.25, 11.68], [-5.25, 7.88, 11.69], [-5.25, 5.25, 11.34], [-2.63, 7.88, 14.32], [-5.25, 5.25, 14.92], [-2.63, 7.88, 17.82], [-5.25, 5.25, 18.42], [-5.25, 7.88, 20.93], [-2.63, 5.25, 20.93], [-2.63, 7.88, 20.93], [-5.25, 5.25, 23.44], [-2.63, 7.88, 24.04], [-5.25, 5.25, 26.94], [-2.63, 7.88, 27.54], [-2.63, 5.25, 30.04], [-5.25, 7.87, 30.04], [-5.25, 5.25, 29.77], [-2.63, 7.87, 32.6], [-5.36, 5.14, 33.32], [-5.25, 10.51, 8.7], [-7.88, 7.88, 9.27], [-2.63, 10.5, 11.68], [-10.5, 7.88, 11.69], [-5.25, 10.5, 11.34], [-7.88, 7.88, 14.32], [-5.25, 10.5, 14.92], [-7.88, 7.88, 17.82], [-5.25, 10.5, 18.42], [-10.5, 7.88, 20.93], [-7.88, 5.25, 20.93], [-7.88, 7.88, 20.93], [-5.25, 10.5, 23.44], [-7.88, 7.88, 24.04], [-5.25, 10.5, 26.94], [-7.88, 7.88, 27.54], [-2.63, 10.5, 29.99], [-10.5, 7.88, 29.99], [-5.25, 10.5, 29.76], [-7.87, 7.88, 32.57], [-5.18, 10.61, 33.32], [-0.0, 0.0, 8.7], [-13.13, 13.13, 9.27], [-13.13, 10.5, 11.68], [0.0, 2.63, 11.69], [-15.75, 10.5, 11.34], [2.63, 2.63, 14.32], [0.0, 0.0, 14.92], [2.63, 2.63, 17.82], [5.25, 5.25, 18.42], [0.0, 2.63, 20.93], [-13.13, 10.5, 20.93], [2.63, 2.63, 20.93], [0.0, 0.0, 23.44], [2.63, 2.63, 24.04], [5.25, 5.25, 26.94], [2.63, 2.63, 27.54], [-13.13, 10.5, 30.0], [0.0, 2.63, 30.02], [-15.76, 10.5, 29.8], [-13.12, 13.12, 32.58], [-10.53, 15.72, 33.27], [-0.0, 5.25, 8.7], [-2.62, 2.63, 9.27], [2.62, 5.25, 11.68], [0.0, 7.88, 11.69], [0.01, 5.25, 11.34], [-2.63, 2.63, 14.32], [0.0, 5.25, 14.92], [-2.63, 2.63, 17.82], [0.0, 5.25, 18.42], [0.0, 7.88, 20.93], [2.63, 5.25, 20.93], [-2.63, 2.63, 20.93], [0.0, 5.25, 23.44], [-2.63, 2.63, 24.04], [0.0, 5.25, 26.94], [-2.63, 2.63, 27.54], [2.63, 5.25, 29.99], [-0.0, 7.88, 29.99], [0.0, 5.25, 29.77], [-2.62, 2.64, 32.58], [0.09, 5.3, 33.31], [-13.12, 8.95, 67.99], [-7.31, 11.84, 66.28], [-10.84, 8.32, 64.25], [-13.21, 8.87, 62.57], [-7.37, 11.79, 60.84], [-10.87, 8.29, 59.1], [-13.22, 8.86, 57.43], [-7.39, 11.77, 55.37], [-10.9, 8.25, 53.65], [-13.17, 8.9, 50.5], [-7.35, 11.8, 48.78], [-10.86, 8.3, 46.73], [-13.21, 8.87, 45.06], [-7.37, 11.79, 43.32], [-10.87, 8.29, 41.59], [-13.25, 8.84, 39.88], [-7.42, 11.7, 37.85], [-10.94, 8.15, 36.06], [-0.28, 1.36, 67.99], [-10.23, 14.76, 66.28], [-13.76, 11.24, 64.25], [-0.37, 1.29, 62.57], [-10.29, 14.7, 60.84], [-13.79, 11.2, 59.1], [-0.38, 1.27, 57.43], [-10.31, 14.69, 55.37], [-13.82, 11.17, 53.65], [-0.33, 1.32, 50.5], [-10.27, 14.72, 48.78], [-13.78, 11.21, 46.73], [-0.37, 1.29, 45.06], [-10.29, 14.7, 43.32], [-13.79, 11.2, 41.59], [-0.39, 1.27, 39.89], [-10.31, 14.72, 37.91], [-13.81, 11.17, 36.12], [-11.95, 13.03, 67.99], [-11.4, 10.68, 66.28], [-9.67, 12.4, 64.25], [-12.04, 12.96, 62.57], [-11.45, 10.62, 60.84], [-9.71, 12.37, 59.1], [-12.05, 12.94, 57.43], [-11.47, 10.6, 55.37], [-9.74, 12.34, 53.65], [-12.0, 12.98, 50.5], [-11.44, 10.64, 48.78], [-9.69, 12.38, 46.73], [-12.04, 12.96, 45.06], [-11.45, 10.62, 43.32], [-9.71, 12.37, 41.59], [-12.06, 12.9, 39.88], [-11.44, 10.61, 37.92], [-9.74, 12.36, 36.13], [-3.2, 4.28, 67.99], [-2.64, 1.93, 66.28], [-0.92, 3.65, 64.25], [-3.29, 4.2, 62.57], [-2.7, 1.87, 60.84], [-0.96, 3.62, 59.1], [-3.3, 4.19, 57.43], [-2.72, 1.85, 55.37], [-0.98, 3.58, 53.65], [-3.25, 4.23, 50.5], [-2.69, 1.89, 48.78], [-0.94, 3.63, 46.73], [-3.29, 4.2, 45.06], [-2.7, 1.87, 43.32], [-0.96, 3.62, 41.59], [-3.32, 4.18, 39.89], [2.46, 7.02, 37.82], [-1.06, 3.48, 36.09], [0.88, 5.45, 67.99], [1.44, 3.09, 66.28], [3.16, 4.82, 64.25], [0.8, 5.37, 62.57], [1.38, 3.03, 60.84], [3.13, 4.78, 59.1], [0.79, 5.36, 57.43], [1.36, 3.02, 55.37], [3.1, 4.75, 53.65], [0.83, 5.4, 50.5], [1.4, 3.05, 48.78], [3.14, 4.8, 46.73], [0.8, 5.37, 45.06], [1.38, 3.03, 43.32], [3.13, 4.78, 41.59], [0.78, 5.34, 39.9], [1.29, 2.98, 37.85], [2.99, 4.71, 36.06], [-6.12, 7.2, 67.99], [-5.56, 4.84, 66.28], [-3.84, 6.57, 64.25], [-6.2, 7.12, 62.57], [-5.62, 4.78, 60.84], [-3.87, 6.54, 59.1], [-6.22, 7.11, 57.43], [-5.64, 4.77, 55.37], [-3.9, 6.5, 53.65], [-6.17, 7.15, 50.5], [-5.6, 4.8, 48.78], [-3.86, 6.55, 46.73], [-6.2, 7.12, 45.06], [-5.62, 4.78, 43.32], [-3.87, 6.54, 41.59], [-6.22, 7.09, 39.89], [-5.61, 4.8, 37.95], [-3.88, 6.52, 36.15], [-2.03, 8.36, 67.99], [-1.48, 6.01, 66.28], [0.25, 7.73, 64.25], [-2.12, 8.29, 62.57], [-1.53, 5.95, 60.84], [0.21, 7.7, 59.1], [-2.13, 8.27, 57.43], [-1.56, 5.93, 55.37], [0.18, 7.67, 53.65], [-2.08, 8.32, 50.5], [-1.52, 5.97, 48.78], [0.23, 7.71, 46.73], [-2.12, 8.29, 45.06], [-1.53, 5.95, 43.32], [0.21, 7.7, 41.59], [-2.15, 8.25, 39.89], [-1.55, 5.9, 37.89], [0.15, 7.64, 36.09], [-9.04, 10.12, 67.99], [-8.48, 7.76, 66.28], [-6.76, 9.48, 64.25], [-9.12, 10.04, 62.57], [-8.54, 7.7, 60.84], [-6.79, 9.45, 59.1], [-9.13, 10.02, 57.43], [-8.56, 7.68, 55.37], [-6.82, 9.42, 53.65], [-9.09, 10.07, 50.5], [-8.52, 7.72, 48.78], [-6.78, 9.46, 46.73], [-9.12, 10.04, 45.06], [-8.54, 7.7, 43.32], [-6.79, 9.45, 41.59], [-9.14, 10.01, 39.89], [-8.64, 7.61, 37.82], [-6.92, 9.34, 36.1], [-4.95, 11.28, 67.99], [-4.4, 8.93, 66.28], [-7.92, 5.4, 64.25], [-5.04, 11.21, 62.57], [-4.45, 8.87, 60.84], [-7.96, 5.37, 59.1], [-5.05, 11.19, 57.43], [-4.47, 8.85, 55.37], [-7.99, 5.33, 53.65], [-5.0, 11.23, 50.5], [-4.44, 8.89, 48.78], [-7.94, 5.38, 46.73], [-5.04, 11.21, 45.06], [-4.45, 8.87, 43.32], [-7.96, 5.37, 41.59], [-5.06, 11.18, 39.9], [-4.51, 8.85, 37.88], [-2.77, 10.56, 36.09]], "largest_force_eV_per_A": 0.036}, "notes_on_the_results": {"warnings": ["The slab of Ba₄Sb₂O carries a field, by which its levels are put 0.34 eV higher at the interface than in its middle. The values are less sure for that.", "In r²SCAN's narrower gaps the two crystals' bands overlap, so charge that passes between them may make the offsets too small."]}, "run_times": ["structure search with the learned potential PET-MAD and D3 (267 atoms): 311 s on 16 vCPUs (Intel Xeon).", "r²SCAN+rVV10 potentials and edges of a bulk crystal in our DFT code, 2 runs (7 to 9 atoms): 7 to 9 s each on 16 vCPUs (AMD EPYC).", "HSE06 band edges of a bulk crystal in our DFT code, 2 runs (7 to 9 atoms): 7 to 17 s each on 16 vCPUs (AMD EPYC).", "r²SCAN+rVV10 relaxation of a slab in our DFT code (267 atoms): 3,205 s on 60 vCPUs (Intel Xeon).", "r²SCAN+rVV10 single point of a slab in our DFT code (267 atoms): 1,679 s on 60 vCPUs (Intel Xeon).", "r²SCAN+rVV10 relaxation of a slab in our DFT code, 2 runs (105 to 162 atoms): 277 to 286 s each on 16 vCPUs (Intel Xeon).", "r²SCAN+rVV10 single point of a slab in our DFT code, 2 runs (105 to 162 atoms): 258 to 683 s each on 16 vCPUs (Intel Xeon)."]}